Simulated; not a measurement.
{"series": "Reactions with TiCl4 in the gas: exchange of ligands, by its Ti–Cl, at a precursor's N(CH3)2", "what_changes": "the precursor, which may be a fragment of one or the product of its earlier exchanges, and may never have been made", "about": "These values are gathered from the members' own records, and the series may have further members that aren't given here. A pair of members is compared in the methods that have both. The methods disagree on it if two put it in opposite orders, each by more than any stated margin, and it's otherwise too close to tell if one is within that margin. Signs are counted likewise. A percentage is null where the mean size is within the margin. Agreement between methods doesn't show that they're right.", "quantities": [{"quantity": "the reaction's enthalpy at 298 K, in kJ/mol", "methods_and_checks": ["Single points in def2-TZVPD in PySCF, on ωB97X-D3(BJ) structures (or in a few cases ωB97X-V's) that the learned potential OrbMol-v2 proposed, with harmonic thermal terms. Each is one reaction of free molecules in the gas, which was listed by rule, and the pair may react faster in another way. Against measurements on small molecules, ωB97M-V missed three of our five marks. Its reaction enthalpies are off by 7 kJ/mol on average (8%) in 27 cases with no transition metal, which passed, and by 20 (24%) in 14 with one, which missed. Its 16 rates of abstraction are off threefold on average, which passed. Its 12 other rates are off twentyfold, and their changes between like cases by 106%, which missed. The worst are its only two of transition metals: Ti(NMe2)4 with NH3 is ten million times too slow, for no known reason, and Fe(CO)4 with H2, which changes spin, 20,000 times too fast. Its 20 activation energies are off by 7 kJ/mol (42%), which missed. In that order CCSD(T), which lacks that Ti case, is off by 6%, 16%, elevenfold, eightfold and 21%. Four more cases have no calculated rate. Nearly all the rates are of silanes and germanes, and none is of Mo, W, Ru, Rh or Ir, nor of an exchange between centres, a silylation, an addition to an oxo or a transfer of O."], "members": [{"member": "Hf(N(CH3)2)4 + TiCl4 → Hf(N(CH3)2)3Cl + Ti(N(CH3)2)Cl3", "ωB97M-V": -91.9, "PW6B95-D3(BJ)": -90.8, "PBE0-D3(BJ)": -90.0, "r²SCAN-D4": -88.6}, {"member": "Mo(N(CH3)2)4 + TiCl4 → Mo(N(CH3)2)3Cl + Ti(N(CH3)2)Cl3", "note": "Its own record has doubts.", "ωB97M-V": -41.1, "PW6B95-D3(BJ)": -40.6, "PBE0-D3(BJ)": -38.0, "r²SCAN-D4": -35.1}, {"member": "Ti(N(CH3)2)4 + TiCl4 → Ti(N(CH3)2)3Cl + Ti(N(CH3)2)Cl3", "note": "Its own record has doubts.", "ωB97M-V": -83.1, "PW6B95-D3(BJ)": -82.4, "PBE0-D3(BJ)": -81.0, "r²SCAN-D4": -79.9}], "agreement": {"margin": 4.0, "all methods": {"on_each_member's_sign": {"agree": 3, "disagree": 0}, "on_each_pair's_order": {"agree": 3, "disagree": 0}}, "PW6B95-D3(BJ) against ωB97M-V": {"on_each_member's_sign": {"agree": 3, "disagree": 0}, "on_each_pair's_order": {"agree": 3, "disagree": 0}, "mean_difference": 0.767, "mean_absolute_difference_as_percent_of_the_mean_size": 1.1, "mean_absolute_difference_in_changes_between_members_as_percent_of_their_mean_size": 1.2}, "PBE0-D3(BJ) against ωB97M-V": {"on_each_member's_sign": {"agree": 3, "disagree": 0}, "on_each_pair's_order": {"agree": 3, "disagree": 0}, "mean_difference": 2.37, "mean_absolute_difference_as_percent_of_the_mean_size": 3.3, "mean_absolute_difference_in_changes_between_members_as_percent_of_their_mean_size": 2.4}, "r²SCAN-D4 against ωB97M-V": {"on_each_member's_sign": {"agree": 3, "disagree": 0}, "on_each_pair's_order": {"agree": 3, "disagree": 0}, "mean_difference": 4.17, "mean_absolute_difference_as_percent_of_the_mean_size": 5.8, "mean_absolute_difference_in_changes_between_members_as_percent_of_their_mean_size": 5.5}}}]}